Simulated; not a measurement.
{"material": "amorphous Si₈₈Al₁₂ oxynitride with 19% N", "family": "silicate, aluminate and oxynitride glasses", "design": {"Al": 12, "Mg": 0, "Sr": 0, "La": 0, "Y": 0, "Sc": 0, "Ta": 0, "Ti": 0, "nitrogen": 19}, "nominal_atomic_percent": {"Si": 31.75, "Al": 4.33, "O": 51.78, "N": 12.14}, "method": "One small cell of this glass, which a learned potential quenched from the melt. r²SCAN in the DFT code relaxed the atoms without spin, in a cell whose volume the potential had set, and HSE06 was run on the result. A gap lies between a cell's highest filled and lowest empty levels at Γ, so tail and defect states count. The formation energy is from the elements' crystals and O₂ and N₂ molecules, with no correction. The quench is many orders of magnitude faster than any real melt's, and the glass has no hydrogen or pores, so a deposited film may be denser or lighter. This composition may crystallise, unmix or lose nitrogen when it is really melted.", "check_against_measurements": "None of these values has been checked against measurements.", "atoms_in_the_cell": {"Al": 3, "N": 9, "O": 41, "Si": 25}, "shows_crystalline_order": false, "formation_energy_ev_per_atom": -2.521, "r2scan_gap_ev": 3.778, "hse06_gap_ev": 4.724, "relaxation": {"converged": true, "steps": 7, "energy_change_ev": -0.113, "largest_force_left_ev_per_angstrom": 0.036}, "structure_from_the_learned_potential": {"cubic_cell_side_angstrom": 10.196, "positions_angstrom": {"Al": [[5.14, 3.36, 1.006], [0.568, 5.129, 0.511], [7.831, 7.914, 1.773]], "N": [[4.474, 7.873, 0.062], [0.801, 0.835, 7.436], [6.823, 3.524, 0.173], [0.192, 10.028, 4.791], [1.102, 4.61, 8.994], [7.9, 5.957, 1.827], [3.824, 9.717, 1.5], [6.526, 5.994, 9.307], [4.169, 0.972, 6.676]], "O": [[7.987, 0.986, 9.85], [9.075, 5.201, 9.848], [7.673, 7.209, 6.863], [0.873, 3.637, 1.354], [6.404, 4.883, 6.661], [5.099, 7.026, 7.641], [8.884, 8.694, 2.943], [2.449, 1.739, 2.241], [5.411, 5.26, 4.238], [3.288, 3.313, 0.152], [4.248, 7.234, 2.828], [8.077, 8.496, 0.157], [8.227, 1.08, 3.654], [2.987, 3.31, 7.683], [2.744, 5.371, 3.433], [8.552, 9.422, 7.925], [2.476, 9.508, 9.111], [1.476, 7.74, 3.685], [8.304, 5.972, 4.691], [0.051, 9.763, 9.786], [4.825, 0.318, 9.286], [4.361, 3.418, 5.537], [1.398, 6.429, 1.292], [6.285, 8.552, 2.179], [8.75, 3.13, 8.438], [8.578, 3.702, 3.294], [2.19, 1.7, 5.441], [9.616, 2.344, 5.417], [1.519, 1.606, 9.933], [0.123, 5.543, 3.3], [6.087, 9.508, 7.193], [3.691, 5.477, 9.13], [6.38, 1.938, 8.063], [4.835, 4.891, 1.736], [7.861, 9.264, 5.298], [9.401, 5.3, 7.087], [3.954, 0.38, 3.99], [6.919, 2.985, 5.037], [2.465, 9.072, 5.674], [4.985, 1.989, 2.037], [0.067, 7.511, 5.888]], "Si": [[1.493, 6.311, 2.906], [8.343, 2.528, 4.369], [1.038, 8.55, 5.003], [8.675, 9.721, 9.544], [7.53, 8.961, 6.813], [4.791, 8.292, 1.745], [3.265, 0.241, 5.42], [9.705, 4.442, 8.443], [7.48, 5.153, 0.316], [1.947, 2.541, 0.944], [0.492, 1.167, 5.894], [1.194, 0.349, 8.939], [6.481, 6.176, 7.594], [3.865, 0.92, 2.441], [8.713, 5.319, 3.208], [7.482, 2.403, 9.222], [2.732, 4.207, 8.982], [5.806, 4.131, 5.333], [3.416, 2.479, 6.407], [5.395, 0.655, 7.817], [4.328, 5.631, 3.059], [8.817, 9.815, 4.072], [3.808, 9.451, 9.993], [9.05, 6.452, 6.027], [4.853, 6.607, 9.247]]}}, "structure_relaxed_by_dft": {"cubic_cell_side_angstrom": 10.196, "positions_angstrom": {"Al": [[5.153, 3.362, 1.034], [0.56, 5.124, 0.506], [7.84, 7.93, 1.756]], "N": [[4.462, 7.871, 0.056], [0.752, 0.894, 7.466], [6.832, 3.521, 0.168], [0.186, 10.038, 4.791], [1.104, 4.589, 8.987], [7.93, 5.969, 1.814], [3.844, 9.733, 1.484], [6.524, 6.024, 9.314], [4.171, 0.945, 6.679]], "O": [[7.998, 0.98, 9.835], [9.077, 5.184, 9.833], [7.677, 7.218, 6.865], [0.823, 3.638, 1.372], [6.383, 4.912, 6.664], [5.082, 7.032, 7.642], [8.889, 8.702, 2.937], [2.448, 1.742, 2.262], [5.4, 5.23, 4.216], [3.256, 3.342, 0.21], [4.218, 7.235, 2.81], [8.076, 8.493, 0.135], [8.199, 1.081, 3.656], [3.018, 3.238, 7.745], [2.749, 5.338, 3.394], [8.581, 9.433, 7.915], [2.477, 9.551, 9.084], [1.5, 7.727, 3.684], [8.286, 5.959, 4.687], [0.062, 9.764, 9.809], [4.858, 0.283, 9.28], [4.369, 3.422, 5.587], [1.369, 6.419, 1.304], [6.283, 8.534, 2.161], [8.752, 3.115, 8.413], [8.563, 3.699, 3.271], [2.218, 1.697, 5.444], [9.611, 2.347, 5.411], [1.507, 1.625, 9.953], [0.122, 5.551, 3.35], [6.112, 9.503, 7.19], [3.726, 5.443, 9.114], [6.377, 1.932, 8.055], [4.868, 4.926, 1.708], [7.869, 9.26, 5.287], [9.392, 5.296, 7.085], [3.964, 0.364, 3.98], [6.926, 2.999, 5.054], [2.447, 9.079, 5.677], [5.002, 1.993, 2.061], [0.055, 7.507, 5.856]], "Si": [[1.492, 6.292, 2.909], [8.338, 2.533, 4.364], [1.035, 8.555, 4.981], [8.689, 9.717, 9.539], [7.562, 8.98, 6.808], [4.784, 8.3, 1.734], [3.265, 0.243, 5.411], [9.709, 4.422, 8.434], [7.485, 5.152, 0.309], [1.911, 2.548, 0.979], [0.475, 1.174, 5.912], [1.182, 0.376, 8.956], [6.473, 6.203, 7.602], [3.861, 0.928, 2.44], [8.723, 5.312, 3.202], [7.489, 2.392, 9.215], [2.734, 4.188, 9.01], [5.803, 4.137, 5.341], [3.431, 2.456, 6.442], [5.41, 0.634, 7.814], [4.325, 5.64, 3.04], [8.817, 9.825, 4.057], [3.8, 9.449, 9.983], [9.044, 6.451, 6.016], [4.841, 6.611, 9.244]]}}, "run_times": ["a learned potential's quench at 7 K/ps in LAMMPS, 4 melts to a run, 4 runs (399 to 402 atoms): 4,219 to 6,765 s each on 4 vCPUs (AMD EPYC).", "a learned potential's quench of 6 small cells in LAMMPS (80 atoms): 393 s on 4 vCPUs (AMD EPYC).", "r²SCAN relaxation, 6 runs (78 to 80 atoms): 20 to 34 s each on 16 vCPUs (Intel Xeon).", "r²SCAN single point, 6 runs (78 to 80 atoms): 6 to 9 s each on 16 vCPUs (Intel Xeon).", "HSE06 single point, 6 runs (78 to 80 atoms): 15 to 27 s each on 16 vCPUs (Intel Xeon)."]}